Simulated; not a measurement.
{"formula": "Pb2OsO5", "space_group": "Immm", "property": "Bader charges", "method": {"name": "r²SCAN, with Bader's analysis of the density", "program": "our DFT code", "known_error": "In our tests on over 100 crystals, our DFT code's and VASP's mean charges of an element differed by 0.01 e in the median, and by about 0.3 e at most, in perchlorates, where our DFT code's match a calculation with all the electrons."}, "notes": ["Sites are numbered by element in the order of the structure's list, and are given only where an element's atoms differ by 0.05 e or more.", "A Bader charge is not an oxidation state: in a salt it's usually smaller, and in an alloy it also counts how the atoms share the space.", "Our own script averages the atoms' charges, and gives any maximum of the density on a bond between two like atoms of a non-metal or metalloid to those atoms.", "Electrons between the atoms, as in an electride, count as an atom's unless the density has a maximum there.", "The values leave out spin–orbit coupling.", "The remaining notes are on the crystal's structure and ground state.", "Without a U, r²SCAN can turn an insulating oxide or halide with moments into a metal.", "The magnetic orders were compared without spin–orbit coupling, which is strong on Os, and can change which is lowest.", "r²SCAN can give a metal moments that are too large, or that the real one lacks, and can choose the wrong order."], "structure": {"cell": {"a": 3.818, "b": 5.825, "c": 10.287}, "sites": [["Pb", "4i", 0, 0, 0.331], ["Os", "2a", 0, 0, 0], ["O", "2b", 0, 0.5, 0.5], ["O", "8l", 0, 0.227, 0.1369]], "relaxed_in": "r²SCAN", "starting_structure": "a guess, made by putting other elements into another crystal's structure, and relaxing or resizing it with learned potentials"}, "values": {"mean_charges_e": {"Pb": 1.48, "Os": 2.48, "O": -1.09}, "charges_of_unlike_sites_e": {"O1": -1.01, "O2": -1.11}, "mean_basin_volumes_Å3": {"Pb": 20.3, "Os": 10.3, "O": 12.7}}, "ground_state": {"method": "r²SCAN", "program": "our DFT code", "energy_above_hull_meV_per_atom": 0, "magnetic_order": "antiferromagnetic"}, "run_times": {"this_property": ["Our DFT code, r²SCAN single point with Bader charges (16 atoms, 448 k-points, spin-polarised): 46 s on 16 vCPUs (Intel Xeon)."]}}